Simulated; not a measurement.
{"formula": "Mg2NiIr3Sn4", "space_group": "P-4m2", "property": "orbital make-up of the electronic states", "method": {"name": "r²SCAN, with Löwdin's projections of the states", "program": "our DFT code", "known_error": "In our tests on 61 crystals, our DFT code and VASP agreed within 0.05 eV on a centre and 1 point on a share nine times in ten, but another choice of orbitals often changes a share by 10 to 60% of itself, and typically moves a centre by 0.1 eV, or by 0.3 for an early metal's d and 0.7 for a metal's p."}, "notes": ["Our DFT code projects the states on free atoms' orbitals, made orthogonal by Löwdin's method, and our own script averages over energy, so counts and shares are approximate.", "A shell's centre is the mean energy of the middle 80% of its filled states, over all its element's atoms, and its marks are the means around their 10% and 90% points. Its count includes its share of the bonds, so a formally empty shell has one too.", "Energies are from the Fermi level, and states are counted down to −12 eV, or −17 for Sn 5s and Sn 5p. A shell may have gaps between its marks, so its centre is a mean and needn't be a level. Weight in a distant band can pull a mark far out, and the centre too.", "Densities of states are of both spins, and are converged to about 5%, except beside narrow peaks and in dips. Those at the Fermi level are averaged over about 0.1 eV, so beside a steep edge they take in its tail.", "The rest of the states lies in shells that aren't named, such as most elements' outer s, or in no orbital, as between the atoms. Most metals' empty p shells aren't projected on, so their neighbours' counts and shares take in part of that weight.", "These states are calculated without spin–orbit coupling, which would split Ir 5d and Sn 5p."], "structure": {"cell": {"a": 4.131, "c": 11.667}, "sites": [["Mg", "2g", 0, 0.5, 0.2665], ["Ni", "1a", 0, 0, 0], ["Ir", "1b", 0.5, 0.5, 0], ["Ir", "2g", 0, 0.5, 0.6449], ["Sn", "1c", 0.5, 0.5, 0.5], ["Sn", "1d", 0, 0, 0.5], ["Sn", "2g", 0, 0.5, 0.8667]], "relaxed_in": "r²SCAN", "starting_structure": "a guess, made by putting other elements into a known structure and scaling its cell"}, "values": {"filled_shells": {"Ni 3d": {"electrons_per_atom": 8.9, "centre_eV": -1.82, "lower_mark_eV": -3.1, "upper_mark_eV": -1.2}, "Ir 5d": {"electrons_per_atom": 8.3, "centre_eV": -2.92, "lower_mark_eV": -4.9, "upper_mark_eV": -1.4}, "Sn 5s": {"electrons_per_atom": 1.4, "centre_eV": -8.4, "lower_mark_eV": -10.9, "upper_mark_eV": -3.6}, "Sn 5p": {"electrons_per_atom": 2.9, "centre_eV": -4.05, "lower_mark_eV": -7.6, "upper_mark_eV": -1.2}}, "states_at_the_fermi_level_per_eV_per_atom": 0.4, "mean_states_per_eV_per_atom_in_ranges_from_the_fermi_level": {"−1.5 to 0 eV": 0.53, "−0.3 to 0 eV": 0.38, "0 to 0.3 eV": 0.45, "0 to 1.5 eV": 0.46}, "shares_at_the_fermi_level_percent": {"Ir 5d": 36, "Sn 5p": 36, "Ni 3d": 8, "Sn 5s": 5, "the rest": 14}, "states_at_the_fermi_level_per_eV_per_atom_of_its_element": {"Ni 3d": 0.32, "Ir 5d": 0.49, "Sn 5s": 0.052, "Sn 5p": 0.36}}, "ground_state": {"method": "r²SCAN", "program": "our DFT code", "energy_above_hull_meV_per_atom": 240, "magnetic_order": "none"}, "notes_on_the_results": {"notes": ["Within 1.5 eV of the Fermi level the density of states, per eV and atom and averaged over about 0.1 eV, is highest (1.29) at −1.40 eV. Within 1.5 eV of the Fermi level it is lowest (0.25) at −0.45 eV."]}, "run_times": {"this_property": ["Our DFT code, r²SCAN single point with density of states (10 atoms, 243 k-points, 1,536-point k-mesh for the density of states): 31 s on 16 vCPUs (AMD EPYC)."]}}